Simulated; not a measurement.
{"property": "binding of a point defect to a dislocation", "host": "Ru", "host_structure": "hcp", "dislocation": "basal ⟨a⟩ edge dislocation", "burgers_vector": "1/3⟨11-20⟩, 2.69 Å long", "line": "⟨1-100⟩", "glide_plane": "(0001)", "defect": "interstitial O", "series": ["Interstitials at the basal ⟨a⟩ edge dislocation in Ru, by defect", "Interstitial O at the dislocations of Ru, by dislocation", "Interstitial O at the basal ⟨a⟩ edge dislocation in hcp elements, by host"], "definition": "The defect's energy in the perfect crystal less that at its best place found at the core, each over the same cell without it, so that a positive value means attraction. The defect is defined by the atoms added and removed, and may take any shape.", "cell": "A periodic cell of 744 atoms, 9.3 Å long along the line, has two straight dislocations of opposite sign. Each lies 23 Å from the nearest other, and the cell was strained to cancel its mean normal stresses across the line, which leaves shear stresses of up to 1.7 GPa. Like dislocations repeat every 42 Å on a glide plane, which makes a split or spread core narrower than a lone one. One dislocation takes the defect.", "method": "Plane-wave PAW DFT in our DFT code, at 0 K, with no vibrations or spin–orbit coupling. Every run has a cutoff of 330 eV (the middle of its fade, and below the program's default for many elements), with our DFT code's larger frozen core for Ru, and Gaussian smearing of 0.25 eV. PBEsol relaxed the structures, at its own lattice. The values in r²SCAN and RPBE are single points on those, scaled to each one's own volume. Each supercell's energy follows our DFT code's search for lower electronic states, magnetic ones included. The reference is a perfect supercell of 256 atoms with the same length along the line. Forces are under 0.02 eV/Å, with the atoms over 11 Å across the line from the defect held, on a 1×1×2 k-mesh that is shifted by a quarter step. Half-shifted meshes of 2×3×7 and 3×3×7 in the two cells, run from the same moments with no new search, change PBEsol's binding by +0.03 eV, which is added to each method's value. They also decide between places within 0.08 eV.", "search": "At the core the learned potential PET-MAD made 72 relaxations, from unlike hollows and other places and from random leaps. DFT relaxed 2 structures: the lowest of those. The perfect crystal was searched likewise, with 2 in DFT.", "known_errors": "This kind of calculation narrowly missed its check against measurements. r²SCAN gave 9 of 13 bindings within a factor of 1.5 (median error 18%), while H in Al, N in Fe, O in Ta and Ag in Al were 36 to 70% too weak. Differences between like cases had 13 of 16 signs right, but a median error of 53%, where 50% was allowed. That covers only the hosts Al, Fe, Ni, Cu, Ag, Ta and W. In a test with embedded-atom potentials, this cell bound a vacancy 35% more strongly in Mg and 9% more strongly in Zr than a cell over twice as wide. In 5 DFT repeats, a line at least half as long again changed the binding by 0.015 eV (3%) on average. In 11 random cases, a search twice as wide and from another seed changed none by over 0.03 eV (3%). On nine bindings in Al, Cu, Mo and W, eight of them in smaller cells, r²SCAN in VASP differed by 0.012 eV (2%) on average, and by at most 0.035 eV (9%). On 27 in Al, Nb and Ta it differed by 0.029 eV (4%) on average, and most for Fe, whose moments differed too: by 0.12 eV (14%) in Ta, and by 0.23 eV in Nb, where our DFT code found no binding. In 58 tests of r²SCAN, PBEsol and RPBE on small cells, these settings gave forces within 0.5% of those at 600 eV with the default cores.", "binding_energy_eV": {"PBEsol": 2.64, "r²SCAN": 2.64, "RPBE": 2.42}, "agreement": "All find attraction. They span 0.22 eV, or 9% of their mean size.", "by_place": {"about": "PBEsol's binding at each unlike place that it relaxed, on the relaxations' mesh, plus the finer meshes' change of the best place's binding. So the other rows can be 0.1 eV off.", "columns": ["x from the core's middle (Å)", "y", "the clean site's volume (% over the crystal's)", "nearest atoms", "binding (eV)"], "rows": [[-1.1, 1.4, 6.4, "4 Ru at 1.96–2.07 Å", 2.64], [-1.1, 2.0, 5.9, "4 Ru at 1.96–2.05 Å", 2.39]]}, "structures_in_PBEsol": {"about": "Of the main states. Atoms are given in Å from the guest, with z along the line, and at the core y normal to (0001). The crystal's nearest neighbours are 2.66 Å apart. An interstitial's clean site is the six nearest atoms of the clean cell. A Löwdin charge depends on its basis, and suits only a comparison of the two places.", "clean_core": {"atoms_unlike_the_crystal's_by_common_neighbour_analysis_in_4.66_ang_of_line": {"fcc": 4, "other": 10}}, "at_the_core": {"ang_from_the_core's_middle": 1.8, "side": "on the glide plane", "clean_site's_Voronoi_volume_percent_over_the_crystal's": 6.4, "nearest_atoms": "4 Ru at 1.96–2.07 Å", "host_atoms_that_moved_over_0.3_bonds": 0, "Lowdin_charge_e": -0.57, "moment_added_to_the_cell_muB": 0.0, "atoms": ["O 0.00 0.00 0.00", "Ru 0.01 0.38 1.92", "Ru 0.09 -1.93 0.51", "Ru 1.82 0.42 -0.84", "Ru -1.82 0.43 -0.88", "Ru -1.13 -1.89 -1.81", "Ru -0.03 2.43 -1.57", "Ru 1.31 -1.89 -1.84", "Ru 1.49 2.47 0.78", "Ru -1.51 2.49 0.78", "Ru -2.40 -1.80 0.56", "Ru -0.37 0.38 -3.14", "Ru 2.57 -1.88 0.55", "Ru 3.11 0.44 1.52", "Ru -3.21 0.48 1.48", "Ru -1.14 -1.86 2.87", "Ru 1.31 -1.88 2.85"]}, "in_the_perfect_crystal": {"nearest_atoms": "4 Ru at 1.86–1.90 Å", "host_atoms_that_moved_over_0.3_bonds": 0, "Lowdin_charge_e": -0.47, "moment_added_to_the_cell_muB": 0.0, "atoms": ["O 0.00 0.00 0.00", "Ru 0.00 -1.86 0.00", "Ru 0.00 0.77 -1.73", "Ru 1.50 0.76 0.87", "Ru -1.50 0.76 0.87", "Ru 0.00 2.81 0.00", "Ru 1.35 -1.51 2.33", "Ru -1.36 -1.51 2.33", "Ru 2.70 -1.51 0.00", "Ru 1.34 -1.51 -2.34", "Ru -2.70 -1.51 0.00", "Ru -1.34 -1.51 -2.34", "Ru 0.00 0.64 3.10", "Ru 2.70 0.64 -1.56", "Ru -2.70 0.64 -1.56", "Ru 1.35 2.80 2.36", "Ru -1.36 2.80 2.36", "Ru 1.37 2.80 -2.35", "Ru 2.72 2.80 -0.01", "Ru -1.37 2.80 -2.35", "Ru -2.72 2.80 -0.01"]}}, "run_times": ["PBEsol relaxation of the host alone in the dipole's cell, with a search for lower electronic states, in our DFT code (744 atoms): 293 s on one H200.", "a search of a defect's sites and shapes, with the learned potential PET-MAD, 2 runs (256 to 744 atoms): 250 to 488 s each on 16 vCPUs (AMD EPYC).", "PBEsol relaxation of the defect in the dipole's cell, with a search for lower electronic states, in our DFT code (745 atoms): 200 s on one H200.", "PBEsol relaxation of the defect in the dipole's cell, with a search for lower electronic states, in our DFT code (745 atoms): 226 s on one H100.", "PBEsol single point of the host alone in the dipole's cell, on a finer mesh, in our DFT code (744 atoms): 172 s on one H200.", "PBEsol single point of the defect in the dipole's cell, on a finer mesh, in our DFT code (745 atoms): 180 s on one H200.", "r²SCAN single point of the defect in the dipole's cell, with a search for lower electronic states, in our DFT code (745 atoms): 336 s on one H200.", "r²SCAN single point of the host alone in the dipole's cell, with a search for lower electronic states, in our DFT code (744 atoms): 313 s on one H200.", "RPBE single point of the defect in the dipole's cell, with a search for lower electronic states, in our DFT code (745 atoms): 189 s on one H200.", "RPBE single point of the host alone in the dipole's cell, with a search for lower electronic states, in our DFT code (744 atoms): 185 s on one H200.", "PBEsol relaxation of the host alone in the perfect supercell, with a search for lower electronic states, in our DFT code (256 atoms): 671 s on 16 vCPUs (AMD EPYC).", "PBEsol relaxation of the defect in the perfect supercell, with a search for lower electronic states, in our DFT code, 2 runs (257 atoms): 661 to 906 s each on 16 vCPUs (AMD EPYC).", "PBEsol single point of the host alone in the perfect supercell, on a finer mesh, in our DFT code (256 atoms): 28 s on one H200.", "PBEsol single point of the defect in the perfect supercell, on a finer mesh, in our DFT code (257 atoms): 30 s on one H200.", "r²SCAN single point of the defect in the perfect supercell, with a search for lower electronic states, in our DFT code (257 atoms): 1,203 s on 16 vCPUs (AMD EPYC).", "r²SCAN single point of the host alone in the perfect supercell, with a search for lower electronic states, in our DFT code (256 atoms): 1,040 s on 16 vCPUs (AMD EPYC).", "RPBE single point of the defect in the perfect supercell, with a search for lower electronic states, in our DFT code (257 atoms): 774 s on 16 vCPUs (AMD EPYC).", "RPBE single point of the host alone in the perfect supercell, with a search for lower electronic states, in our DFT code (256 atoms): 582 s on 16 vCPUs (AMD EPYC)."]}